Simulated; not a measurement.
{"material": "F-43m ZnSe(110) on Pnma ScAlO₃(100)", "family": "junctions of semiconductors and insulators", "design": {"substrate": "ScAlO3", "film": "ZnSe", "fit": 1}, "method": "One abrupt interface between two stoichiometric slabs in vacuum, at 0 K, with the film strained to the substrate. Indices are on the axes of each space group's standard setting. Each crystal was relaxed beforehand in r²SCAN+rVV10 in VASP. The learned potential PET-MAD ranked its faces and endings, and with D3 chose the arrangement, and but for magnetic metals and some other magnets set the film's thinning and inner displacements and each slab's far face, which DFT holds as they are. r²SCAN+rVV10 in our DFT code (PAW, 480 eV, dipole correction) relaxed up to 6 Å on each side of the interface, and the same atoms of each slab alone, for up to three pairs of endings. The values are those of the pair with the highest work of separation less the cost of its two cuts, which is the potential's less what the bare slabs gain in DFT. Band edges are those of the unstrained bulk crystals in HSE06, plus any spin–orbit shift from r²SCAN in VASP, lined up by the atoms' potentials in each slab's middle, and followed to the interface along any field there.", "check_against_measurements": {"summary": "The valence offsets were compared with published measurements on 103 pairs, whatever face was measured, and the conduction offsets on 40, many of them derived from measured gaps. They were 0.91 and 0.93 eV off (root mean square). Half of the valence offsets were within 0.38 eV, but 19 missed by over 1 eV, and the worst by 3.9 eV. Sorted afterwards, those with a face that is said to be made neutral by a partly filled plane, or with a warning of a field, did no better than predicting no change, and those with a gap of over 6 eV were about 1.2 eV off. The work and the dipole are unchecked. About a fifth of the library was added after this comparison: most of its magnets, ordered alloys and semimetals, every crystal of over 24 atoms, and those with Pr, Nd or a noble gas.", "properties": {"valence offset": {"bar": "missed, with a mean error in a change of 0.92 eV, against a bar of 0.35 and 1.76 for predicting no change", "least_change_taken_as_resolved": "0.95 eV"}, "conduction offset": {"bar": "missed, with a mean error in a change of 0.70 eV, against a bar of 0.35 and 1.42 for predicting no change", "least_change_taken_as_resolved": "0.95 eV"}}}, "known_limit": "Our DFT code often warns that a k-mesh, which is shifted off Γ, lacks the crystal's symmetry. For 107 bulk crystals with that warning, the HSE06 gaps were within 0.1 eV of VASP's. Its effect on the slabs is untested.", "warnings": ["Nothing tests how far the two crystals would react in time, or whether this interface could be grown. Other faces, endings or oxygen contents can give very different values."], "caution": "Some of these results are doubtful; see the notes after them.", "substrate": {"formula": "ScAlO3", "space_group": "Pnma", "lattice_lengths_A": [5.224, 7.183, 4.926], "face": "(100)", "cells_in_the_ending": 1, "outer_planes_before_relaxing": "O₂, ScO at 0.7 Å, Al₂O at 1.1 Å, Sc at 1.4 Å", "on_the_relaxed_bare_face": "each element's outermost atom lies at a depth of 0.0 Å for O, 0.6 Å for Sc and 0.9 Å for Al", "hse06_gap_eV": 6.54, "r2scan_rvv10_gap_without_spin_orbit_coupling_eV": 5.15, "spin_orbit_coupling_included": false, "bare_ionisation_energy_eV": 7.93, "bare_electron_affinity_eV": 1.39}, "film": {"formula": "ZnSe", "space_group": "F-43m", "lattice_lengths_A": [5.645, 5.645, 5.645], "face": "(110)", "cells_in_the_ending": 1, "outer_planes_before_relaxing": "ZnSe, ZnSe at 2.0 Å", "on_the_relaxed_bare_face": "each element's outermost atom lies at a depth of 0.0 Å for Se and 0.6 Å for Zn", "note": "The lattice lengths are the unstrained crystal's, and the bare levels the strained film's.", "hse06_gap_eV": 2.34, "r2scan_rvv10_gap_without_spin_orbit_coupling_eV": 1.87, "spin_orbit_coupling_included": true, "bare_ionisation_energy_eV": 6.17, "bare_electron_affinity_eV": 3.82}, "fit": "3 cells of ZnSe(110) on 2 of ScAlO₃(100), with [1-1-2] along [010], in 70.8 Å² and 200 atoms; the film is strained by +3.9% and +0.8% in the plane and −1.5% along its normal", "values": {"valence_offset_eV": 2.57, "conduction_offset_eV": -1.63, "work_of_separation_J_per_m2": 0.55, "shortest_distance_across_A": 1.98, "interface_dipole_eV": 0.81, "alignment": "straddling (type I), with the lower conduction edge in ZnSe and the higher valence edge in ZnSe"}, "standard_errors": {}, "definitions": {"valence_offset_eV": "The film's valence edge less the substrate's.", "conduction_offset_eV": "The film's conduction edge less the substrate's.", "work_of_separation_J_per_m2": "The energy to part the interface into two relaxed slabs, with the film still strained.", "shortest_distance_across_A": "The shortest distance between an atom of the substrate and one of the film.", "interface_dipole_eV": "How far joining raises the film's levels against the substrate's, from where a common vacuum level puts them."}, "search": ["the learned potential PET-MAD, with D3's dispersion, relaxed 32 placings, and has a work of separation of 0.60 J/m² for this one", "ScAlO₃ ends, before relaxing and in one cell of its face, in O₂, ScO at 0.7 Å, Al₂O at 1.1 Å, Sc at 1.4 Å", "ZnSe ends, before relaxing and in one cell of its face, in ZnSe, ZnSe at 2.0 Å"], "other_endings": [], "bonding": "shortest distance across 1.98 Å (Zn–O, the film's atom first); contacts within 1.17 times their covalent radii and 0.7 Å of both atoms' shortest: Zn–O 2.8 per nm² at 1.98–2.01 Å, Se–Sc 2.8 per nm² at 2.74–3.00 Å", "structure": {"cell_A": [[0.0, 7.183, 0.0], [-9.851, 0.0, 0.0], [0.0, 0.0, 50.4]], "symbols": "O O Sc O Al Al O Sc O O O O Sc O Al Al O Sc O O O O Sc O Al Al O Sc O O O O Sc O Al Al O Sc O O O O Sc O Al Al O Sc O O O O Sc O Al Al O Sc O O O O Sc O Al Al O Sc O O O O Sc O Al Al O Sc O O O O Sc O Al Al O Sc O O O O Sc O Al Al O Sc O O O O Sc O Al Al O Sc O O O O Sc O Al Al O Sc O O O O Sc O Al Al O Sc O O O O Sc O Al Al O Sc O O Zn Se Zn Se Zn Se Zn Se Zn Se Zn Se Zn Se Zn Se Zn Se Zn Se Zn Se Zn Se Zn Se Zn Se Zn Se Zn Se Zn Se Zn Se Zn Se Zn Se Zn Se Zn Se Zn Se Zn Se Zn Se Zn Se Zn Se Zn Se Zn Se Zn Se", "substrate_atoms": 140, "positions_from_the_learned_potential_A": [[-1.66, 3.43, 6.54], [-1.66, 0.16, 6.54], [-2.31, 5.39, 7.14], [-4.39, 1.8, 7.07], [-5.03, 0.12, 7.49], [-5.03, 3.47, 7.49], [-0.35, 5.39, 7.46], [-2.44, 1.8, 7.54], [-3.45, 4.02, 8.37], [-3.45, 6.75, 8.37], [-0.92, 3.17, 9.06], [-0.92, 0.42, 9.06], [-4.77, 5.39, 9.62], [-3.07, 1.8, 9.72], [-2.48, 0.03, 9.98], [-2.48, 3.56, 9.98], [-1.88, 5.39, 10.15], [-0.1, 1.8, 10.38], [-3.97, 4.04, 11.02], [-3.97, 6.74, 11.02], [-1.52, 3.16, 11.59], [-1.52, 0.43, 11.59], [-2.57, 5.39, 12.24], [-4.34, 1.8, 12.38], [-4.93, 0.0, 12.6], [-4.93, 3.59, 12.6], [-0.59, 5.39, 12.83], [-2.36, 1.8, 12.97], [-3.4, 4.03, 13.62], [-3.4, 6.75, 13.62], [-0.94, 3.16, 14.2], [-0.94, 0.43, 14.2], [-4.82, 5.39, 14.85], [-3.05, 1.8, 14.99], [-2.46, 0.0, 15.22], [-2.46, 3.59, 15.22], [-1.88, 5.39, 15.44], [-0.1, 1.8, 15.58], [-3.98, 4.03, 16.23], [-3.98, 6.75, 16.23], [-1.52, 3.16, 16.81], [-1.52, 0.43, 16.81], [-2.57, 5.39, 17.46], [-4.34, 1.8, 17.6], [-4.93, 0.0, 17.83], [-4.93, 3.59, 17.83], [-0.59, 5.39, 18.05], [-2.36, 1.8, 18.19], [-3.4, 4.03, 18.84], [-3.4, 6.75, 18.84], [-0.96, 3.13, 19.41], [-0.94, 0.44, 19.44], [-4.83, 5.39, 20.04], [-3.05, 1.8, 20.26], [-2.45, 7.18, 20.45], [-2.46, 3.6, 20.42], [-1.85, 5.39, 20.68], [-0.12, 1.82, 20.82], [-3.99, 4.02, 21.38], [-4.0, 6.76, 21.38], [-1.51, 3.17, 22.07], [-1.51, 0.46, 22.09], [-2.52, 5.32, 22.72], [-4.49, 1.77, 22.99], [-4.85, 7.06, 22.93], [-4.81, 3.69, 22.95], [-0.62, 5.4, 23.34], [-2.52, 1.82, 23.43], [-3.25, 3.77, 23.89], [-3.33, 6.88, 23.91], [-6.59, 3.43, 6.54], [-6.59, 0.16, 6.54], [-7.24, 5.39, 7.14], [-9.31, 1.8, 7.07], [-0.1, 0.12, 7.49], [-0.1, 3.47, 7.49], [-5.28, 5.39, 7.46], [-7.37, 1.8, 7.54], [-8.37, 4.02, 8.37], [-8.37, 6.75, 8.37], [-5.85, 3.17, 9.06], [-5.85, 0.42, 9.06], [-9.7, 5.39, 9.62], [-8.0, 1.8, 9.72], [-7.4, 0.03, 9.98], [-7.4, 3.56, 9.98], [-6.81, 5.39, 10.15], [-5.03, 1.8, 10.38], [-8.89, 4.04, 11.02], [-8.89, 6.74, 11.02], [-6.45, 3.16, 11.59], [-6.45, 0.43, 11.59], [-7.49, 5.39, 12.24], [-9.27, 1.8, 12.38], [0.0, 0.0, 12.6], [0.0, 3.59, 12.6], [-5.51, 5.39, 12.83], [-7.28, 1.8, 12.97], [-8.33, 4.03, 13.62], [-8.33, 6.75, 13.62], [-5.87, 3.16, 14.2], [-5.87, 0.43, 14.2], [-9.75, 5.39, 14.85], [-7.97, 1.8, 14.99], [-7.39, 0.0, 15.22], [-7.39, 3.59, 15.22], [-6.8, 5.39, 15.44], [-5.03, 1.8, 15.58], [-8.91, 4.03, 16.23], [-8.91, 6.75, 16.23], [-6.45, 3.16, 16.81], [-6.45, 0.43, 16.81], [-7.49, 5.39, 17.46], [-9.27, 1.8, 17.6], [0.0, 0.0, 17.83], [0.0, 3.59, 17.83], [-5.51, 5.39, 18.05], [-7.28, 1.8, 18.19], [-8.33, 4.03, 18.84], [-8.33, 6.75, 18.84], [-5.88, 3.15, 19.43], [-5.88, 0.44, 19.44], [-9.74, 5.41, 20.03], [-7.96, 1.79, 20.27], [-7.38, 7.17, 20.47], [-7.38, 3.61, 20.45], [-6.8, 5.39, 20.7], [-5.06, 1.79, 20.82], [-8.97, 3.98, 21.32], [-8.92, 6.75, 21.45], [-6.4, 3.14, 22.09], [-6.45, 0.43, 22.14], [-7.41, 5.45, 22.82], [-9.46, 1.83, 22.96], [-9.81, 7.1, 23.0], [-9.78, 3.76, 22.91], [-5.48, 5.37, 23.27], [-7.53, 1.95, 23.44], [-8.24, 3.92, 23.81], [-8.28, 6.97, 24.04], [-8.76, 4.09, 43.25], [-7.77, 6.19, 43.86], [-8.54, 0.14, 41.85], [-7.72, 2.5, 41.78], [-8.54, 3.74, 39.8], [-1.16, 3.71, 39.83], [-8.53, 0.14, 37.85], [-7.72, 2.5, 37.85], [-8.53, 3.73, 35.89], [-1.15, 3.7, 35.89], [-8.53, 0.14, 33.92], [-7.72, 2.5, 33.92], [-8.53, 3.73, 31.95], [-1.15, 3.7, 31.95], [-8.58, 0.15, 29.99], [-7.73, 2.49, 29.97], [-8.63, 3.64, 27.95], [-1.19, 3.86, 27.82], [-8.54, 7.16, 25.98], [-7.48, 2.22, 26.18], [-5.48, 6.48, 43.25], [-4.49, 1.4, 43.86], [-5.25, 2.53, 41.85], [-4.43, 4.9, 41.78], [-5.26, 6.14, 39.8], [-7.73, 6.11, 39.83], [-5.25, 2.54, 37.85], [-4.43, 4.9, 37.85], [-5.25, 6.13, 35.89], [-7.72, 6.09, 35.89], [-5.25, 2.54, 33.92], [-4.43, 4.9, 33.92], [-5.25, 6.13, 31.95], [-7.72, 6.09, 31.95], [-5.27, 2.57, 30.04], [-4.4, 4.89, 30.06], [-5.42, 6.16, 28.23], [-7.87, 6.03, 28.02], [-5.25, 2.81, 26.77], [-4.84, 5.04, 26.23], [-2.19, 1.69, 43.25], [-1.2, 3.79, 43.86], [-1.97, 4.93, 41.85], [-1.15, 0.11, 41.78], [-1.97, 1.35, 39.8], [-4.44, 1.32, 39.83], [-1.97, 4.93, 37.85], [-1.15, 0.11, 37.85], [-1.97, 1.34, 35.89], [-4.43, 1.31, 35.89], [-1.97, 4.93, 33.92], [-1.15, 0.11, 33.92], [-1.97, 1.34, 31.95], [-4.43, 1.31, 31.95], [-1.89, 4.89, 29.89], [-1.16, 0.13, 29.98], [-1.81, 1.54, 28.06], [-4.29, 1.23, 28.2], [-2.86, 6.13, 25.69], [-1.15, 0.61, 25.86]], "relaxed_positions_A": [[-1.66, 3.43, 6.54], [-1.66, 0.16, 6.54], [-2.31, 5.39, 7.14], [-4.39, 1.8, 7.07], [-5.03, 0.12, 7.49], [-5.03, 3.47, 7.49], [-0.35, 5.39, 7.46], [-2.44, 1.8, 7.54], [-3.45, 4.02, 8.37], [-3.45, 6.75, 8.37], [-0.92, 3.17, 9.06], [-0.92, 0.42, 9.06], [-4.77, 5.39, 9.62], [-3.07, 1.8, 9.72], [-2.48, 0.03, 9.98], [-2.48, 3.56, 9.98], [-1.88, 5.39, 10.15], [-0.1, 1.8, 10.38], [-3.97, 4.04, 11.02], [-3.97, 6.74, 11.02], [-1.52, 3.16, 11.59], [-1.52, 0.43, 11.59], [-2.57, 5.39, 12.24], [-4.34, 1.8, 12.38], [-4.93, 0.0, 12.6], [-4.93, 3.59, 12.6], [-0.59, 5.39, 12.83], [-2.36, 1.8, 12.97], [-3.4, 4.03, 13.62], [-3.4, 6.75, 13.62], [-0.94, 3.16, 14.2], [-0.94, 0.43, 14.2], [-4.82, 5.39, 14.85], [-3.05, 1.8, 14.99], [-2.46, 0.0, 15.22], [-2.46, 3.59, 15.22], [-1.88, 5.39, 15.44], [-0.1, 1.8, 15.58], [-3.98, 4.03, 16.23], [-3.98, 6.75, 16.23], [-1.52, 3.16, 16.81], [-1.52, 0.43, 16.81], [-2.57, 5.39, 17.46], [-4.34, 1.8, 17.6], [-4.93, 0.0, 17.83], [-4.93, 3.59, 17.83], [-0.59, 5.39, 18.05], [-2.36, 1.8, 18.19], [-3.4, 4.03, 18.84], [-3.4, 6.75, 18.84], [-0.96, 3.13, 19.4], [-0.94, 0.44, 19.43], [-4.84, 5.39, 20.05], [-3.05, 1.79, 20.25], [-2.45, 7.18, 20.45], [-2.45, 3.6, 20.43], [-1.85, 5.39, 20.68], [-0.13, 1.81, 20.83], [-3.99, 4.01, 21.38], [-4.0, 6.76, 21.37], [-1.5, 3.17, 22.06], [-1.51, 0.45, 22.08], [-2.51, 5.32, 22.73], [-4.49, 1.76, 22.98], [-4.85, 7.06, 22.93], [-4.81, 3.68, 22.95], [-0.61, 5.39, 23.33], [-2.52, 1.81, 23.46], [-3.24, 3.76, 23.88], [-3.33, 6.88, 23.92], [-6.59, 3.43, 6.54], [-6.59, 0.16, 6.54], [-7.24, 5.39, 7.14], [-9.31, 1.8, 7.07], [-0.1, 0.12, 7.49], [-0.1, 3.47, 7.49], [-5.28, 5.39, 7.46], [-7.37, 1.8, 7.54], [-8.37, 4.02, 8.37], [-8.37, 6.75, 8.37], [-5.85, 3.17, 9.06], [-5.85, 0.42, 9.06], [-9.7, 5.39, 9.62], [-8.0, 1.8, 9.72], [-7.4, 0.03, 9.98], [-7.4, 3.56, 9.98], [-6.81, 5.39, 10.15], [-5.03, 1.8, 10.38], [-8.89, 4.04, 11.02], [-8.89, 6.74, 11.02], [-6.45, 3.16, 11.59], [-6.45, 0.43, 11.59], [-7.49, 5.39, 12.24], [-9.27, 1.8, 12.38], [0.0, 0.0, 12.6], [0.0, 3.59, 12.6], [-5.51, 5.39, 12.83], [-7.28, 1.8, 12.97], [-8.33, 4.03, 13.62], [-8.33, 6.75, 13.62], [-5.87, 3.16, 14.2], [-5.87, 0.43, 14.2], [-9.75, 5.39, 14.85], [-7.97, 1.8, 14.99], [-7.39, 0.0, 15.22], [-7.39, 3.59, 15.22], [-6.8, 5.39, 15.44], [-5.03, 1.8, 15.58], [-8.91, 4.03, 16.23], [-8.91, 6.75, 16.23], [-6.45, 3.16, 16.81], [-6.45, 0.43, 16.81], [-7.49, 5.39, 17.46], [-9.27, 1.8, 17.6], [0.0, 0.0, 17.83], [0.0, 3.59, 17.83], [-5.51, 5.39, 18.05], [-7.28, 1.8, 18.19], [-8.33, 4.03, 18.84], [-8.33, 6.75, 18.84], [-5.87, 3.15, 19.43], [-5.88, 0.44, 19.44], [-9.74, 5.41, 20.04], [-7.97, 1.79, 20.26], [-7.38, 7.18, 20.48], [-7.38, 3.61, 20.46], [-6.8, 5.39, 20.7], [-5.06, 1.79, 20.83], [-8.97, 3.98, 21.32], [-8.92, 6.75, 21.46], [-6.39, 3.13, 22.07], [-6.45, 0.43, 22.13], [-7.41, 5.45, 22.84], [-9.46, 1.83, 22.95], [-9.81, 7.1, 23.02], [-9.77, 3.75, 22.91], [-5.46, 5.36, 23.25], [-7.53, 1.95, 23.46], [-8.23, 3.91, 23.79], [-8.27, 6.98, 24.05], [-8.76, 4.11, 43.25], [-7.77, 6.21, 43.86], [-8.53, 0.16, 41.85], [-7.72, 2.52, 41.78], [-8.54, 3.76, 39.8], [-1.16, 3.73, 39.83], [-8.53, 0.16, 37.85], [-7.71, 2.52, 37.85], [-8.53, 3.75, 35.89], [-1.15, 3.72, 35.89], [-8.53, 0.16, 33.92], [-7.71, 2.52, 33.92], [-8.53, 3.75, 31.95], [-1.15, 3.72, 31.95], [-8.57, 0.16, 30.0], [-7.73, 2.51, 29.97], [-8.64, 3.66, 27.97], [-1.19, 3.88, 27.8], [-8.52, 7.16, 26.0], [-7.46, 2.22, 26.19], [-5.47, 6.5, 43.25], [-4.49, 1.42, 43.86], [-5.25, 2.55, 41.85], [-4.43, 4.92, 41.78], [-5.25, 6.16, 39.8], [-7.72, 6.13, 39.83], [-5.25, 2.56, 37.85], [-4.43, 4.92, 37.85], [-5.25, 6.15, 35.89], [-7.71, 6.11, 35.89], [-5.25, 2.56, 33.92], [-4.43, 4.92, 33.92], [-5.25, 6.15, 31.95], [-7.71, 6.11, 31.95], [-5.26, 2.59, 30.06], [-4.39, 4.9, 30.06], [-5.41, 6.17, 28.25], [-7.86, 6.03, 28.04], [-5.24, 2.83, 26.8], [-4.86, 5.07, 26.22], [-2.19, 1.71, 43.25], [-1.2, 3.81, 43.86], [-1.97, 4.95, 41.85], [-1.15, 0.13, 41.78], [-1.97, 1.37, 39.8], [-4.44, 1.34, 39.83], [-1.96, 4.95, 37.85], [-1.15, 0.13, 37.85], [-1.96, 1.36, 35.89], [-4.43, 1.33, 35.89], [-1.96, 4.95, 33.92], [-1.15, 0.13, 33.92], [-1.96, 1.36, 31.95], [-4.43, 1.33, 31.95], [-1.88, 4.91, 29.9], [-1.15, 0.15, 29.97], [-1.8, 1.57, 28.08], [-4.28, 1.23, 28.2], [-2.85, 6.13, 25.72], [-1.14, 0.62, 25.84]], "largest_force_eV_per_A": 0.045}, "notes_on_the_results": {"warnings": ["The joined cell has rearranged, moving an atom of Zn in ZnSe by 1.5 Å, and another search could end elsewhere."]}, "run_times": ["structure search with the learned potential PET-MAD and D3 (200 atoms): 449 s on 16 vCPUs (AMD EPYC).", "r²SCAN+rVV10 potentials and edges of a bulk crystal in our DFT code, 2 runs (2 to 20 atoms): 5 s each on 16 vCPUs (AMD EPYC, Intel Xeon).", "HSE06 band edges of a bulk crystal in our DFT code, 2 runs (2 to 20 atoms): 6 to 11 s each on 16 vCPUs (AMD EPYC).", "r²SCAN+rVV10 relaxation of a slab in our DFT code, 3 runs (60 to 200 atoms): 54 to 347 s each on 16 vCPUs (AMD EPYC, Intel Xeon).", "r²SCAN+rVV10 single point of a slab in our DFT code, 3 runs (60 to 200 atoms): 34 to 304 s each on 16 vCPUs (AMD EPYC, Intel Xeon)."]}